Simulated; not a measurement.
{"property": "nucleation of a metal on a surface: a small cluster, flat against heaped", "metal": "Ta", "atoms": 3, "substrate": "bare TiN(111), ending in Ti", "series": ["Ta clusters on bare TiN(111), ending in Ti, by the number of atoms", "Clusters of 3 atoms on bare TiN(111), ending in Ti, by the metal", "Clusters of 3 Ta atoms, by the substrate"], "slab": "The slab was cut from the bulk crystal, with 7 atomic layers, of which 4 are Ti. The lowest 3 are held at the bulk's places. A held layer of O covers its back. Its cell has 96 atoms. This slab's lowest state is magnetic in r²SCAN+rVV10, and more weakly so in RPBE, which wasn't checked against a measurement.", "method": "Plane-wave PAW DFT, with a dipole correction, a 3×3 k-mesh and 0.15 eV of Gaussian smearing, from which the energies are extrapolated to none. PBEsol (cutoff 510 eV) chose the structures. r²SCAN+rVV10 (570 eV) and RPBE (510 eV) relaxed those again wherever they give a value, with no wider search. All are on r²SCAN+rVV10's lattice. In the DFT code each final energy had a search for lower electronic states with collinear spins, which doesn't try every magnetic order. There is no spin–orbit, zero-point or thermal term, and no vibrations were calculated. The free atom is in each method's lowest state, which needn't be the real atom's.", "search": "The learned potentials PET-MAD-S v1.6.0 and PET-OMat-S v1.0.0 (with D3) and a third one relaxed 370 random, grown and altered starts, and any that split or came within 4.3 Å of its periodic image was dropped. PBEsol at 450 eV on a 2×2 k-mesh shifted off Γ began to relax 9 of their low structures, and went on with 4, of which 2 had the full settings. A potential also chose some of the relaxations' steps, but every structure here ends on DFT's own forces (at most 0.06 eV/Å, or 0.08 in the other relaxed methods).", "definitions": "A cluster is heaped if an atom sits on top of others, or stands over 1.2 Å above one and clearly further from the slab, so an upright one counts. Any other is called flat, and can be tilted, puckered or even three-dimensional. Either may be a saddle. One under which a bond of the slab has parted counts apart, as reacted. Reactions, alloying and defects weren't searched for. But for their difference, the energies are of the lower of flat and heaped, and a positive binding is a gain.", "known_errors": "This method missed our own marks against measurements. In r²SCAN+rVV10, dimers' binding on metals had a median error of 47% (0.09 eV; always guessing the measured median gives 34%), too strong in 6 of 14, with the right sign in 10 of 11 changes over 0.1 eV. Lone atoms' binding, nearly all on metals, had a median error of 26% (0.53 eV; always guessing the measured median gives 15%), too strong in 21 of 26, with the right sign in 48 of 62 changes over 0.1 eV. Whether the flat cluster of six is the lower gave the observed wetting in 50 of 59 pairs, and wrongly said 'wets' in 9 and 'does not wet' in 0, while guessing that metals alone are wetted gets 50. No nitride, silica or passivated face was among these. A search of twice the effort from another seed, on 25 random pairs of this sort, ended over 0.1 eV lower for 8 of 129 structures and as much higher for 1 (by at most 1.2 eV, or 11% of that one's binding against free atoms). It found 6 forms that the first hadn't, and missed 3. With a denser mesh (and a metal one layer thicker) or a wider sheet, the binding per atom of 12 clusters of four against free atoms moved by at most 0.09 eV (2%). Heaped less flat moved by at most 0.11 eV (10% of its mean size), but for one case whose new search missed the lowest heap, by 2.0 eV.", "doubts": ["Some of these results are doubtful; see the notes after them."], "energies_eV": {"binding per atom, against lone adatoms": {"PBEsol": 1.06, "r²SCAN+rVV10": 0.75, "RPBE": 0.86}, "binding of the last atom, against a lone adatom": {"PBEsol": 1.5, "r²SCAN+rVV10": 1.21, "RPBE": 1.29}, "energy per atom over the bulk metal": {"PBEsol": 1.25, "r²SCAN+rVV10": 1.33, "RPBE": 1.09}, "binding per atom, against free atoms": {"PBEsol": 7.68, "r²SCAN+rVV10": 6.97, "RPBE": 6.39}}, "agreement_on_the_sign": {"binding per atom, against lone adatoms": "all 3 methods agree"}, "forms_not_found": {"heaped": "The potentials' search gave no heaped structure, so DFT tried none."}, "structures_in_PBEsol": {"surface_cell_ang": [[10.35, 0.0], [-5.17, 8.96]], "flat": {"shape": "planar", "raised_atoms": 0, "distances_between_neighbours_ang": [2.65, 2.65, 2.65], "each_atom's_nearest_in_the_slab_ang": ["Ti 2.60, Ti 2.69, Ti 2.99", "Ti 2.60, Ti 2.69, Ti 2.99", "Ti 2.60, Ti 2.69, Ti 2.99"], "heights_over_the_clean_slab's_highest_atom_but_H_ang": [2.11, 2.11, 2.11], "largest_move_of_a_slab_atom_but_H_ang": 0.17, "bader_charge_e": -1.51, "atoms'_Hirshfeld_moments_muB": [0.0, 0.0, 0.0], "moment_of_the_cell_muB": 0.0, "work_function_eV": 3.57, "binding_within_the_cluster_lifted_off_and_frozen_eV": 10.77, "binding_of_that_frozen_cluster_to_the_slab_eV": 12.28, "distance_to_its_periodic_image_ang": 7.7, "atoms_from_its_middle_ang": ["Ta -0.26 -1.51 0.00", "Ta 1.44 0.53 0.00", "Ta -1.18 0.98 0.00"], "nearest_slab_atoms_ang": ["Ti -2.54 1.47 -2.16", "Ti 0.00 -2.93 -2.16", "Ti 2.54 1.47 -2.16", "Ti 0.00 0.00 -2.21", "Ti -2.46 -1.44 -2.01", "Ti -0.01 2.85 -2.01", "Ti 2.48 -1.42 -2.01"]}}, "lone_adatom": {"binding_against_the_free_atom_eV": {"PBEsol": 6.62, "r²SCAN+rVV10": 6.21, "RPBE": 5.53}, "in_PBEsol": {"each_atom's_nearest_in_the_slab_ang": ["Ti 2.58, Ti 2.60, Ti 2.60"], "heights_over_the_clean_slab's_highest_atom_but_H_ang": [1.97], "largest_move_of_a_slab_atom_but_H_ang": 0.08, "bader_charge_e": -0.6, "atoms'_Hirshfeld_moments_muB": [1.5], "moment_of_the_cell_muB": -2.1, "work_function_eV": 4.1}}, "free_atom's_unpaired_electrons": {"PBEsol": 3.0, "r²SCAN+rVV10": 3.0, "RPBE": 3.0}, "bulk_metal_cohesive_energy_eV": {"PBEsol": 8.93, "r²SCAN+rVV10": 8.3, "RPBE": 7.48}, "clean_slab_in_PBEsol": {"work_function_eV": 4.6}, "other_runs": "Those of the lone adatom, the clean slab and the other references are in this pair's record of two atoms, and each smaller cluster's in its own.", "notes_on_the_results": {"doubts": ["Under the lone adatom, the slab's own moment changed by -4 μB in PBEsol.", "Under the flat cluster of 2, the slab's own moment changed by -5 μB in PBEsol.", "Under the flat cluster, the slab's own moment changed by -7 μB in PBEsol.", "The program questioned the state or energy of the lone adatom in r²SCAN+rVV10 (unconfirmed_state), the lone adatom in RPBE (unconfirmed_state), the flat cluster of 2 in PBEsol (unconfirmed_state) and the flat cluster of 2 in r²SCAN+rVV10 (unconfirmed_state).", "The clean slab is magnetic in PBEsol, r²SCAN+rVV10 and RPBE, which may be an artefact, and the energies there include whatever of that magnetism the metal quenches."]}, "run_times": ["relaxations with a learned potential, and not DFT, 3 runs (99 atoms): 1 to 15 s each on one shared H100.", "search for a cluster's structures on the learned potential PET-MAD-S v1.6.0 (99 atoms): 330 s on 8 vCPUs (Intel Xeon).", "search for a cluster's structures on the learned potential PET-OMat-S v1.0.0 (99 atoms): 355 s on 8 vCPUs (Intel Xeon).", "PBEsol points of a first look at a cluster, in the DFT code, 6 runs (99 atoms): 126 to 1,760 s each on 16 vCPUs (AMD EPYC, Intel Xeon).", "PBEsol points of a first look at a cluster (first steps chosen on PET-MAD-S v1.6.0, corrected to them), in the DFT code, 2 runs (99 atoms): 126 to 277 s each on 16 vCPUs (AMD EPYC, Intel Xeon).", "PBEsol points of a first look at a cluster (first steps chosen on PET-OMat-S v1.0.0, corrected to them), in the DFT code (99 atoms): 104 s on 16 vCPUs (AMD EPYC).", "PBEsol points that relax a cluster, in the DFT code, 2 runs (99 atoms): 243 to 344 s each on 16 vCPUs (Intel Xeon).", "PBEsol points that relax a cluster, with the search for lower states (first steps chosen on PET-OMat-S v1.0.0, corrected to them), in the DFT code (99 atoms): 2,464 s on 32 vCPUs (Intel Xeon).", "PBEsol points that relax a cluster, with the search for lower states, in the DFT code (99 atoms): 2,089 s on 32 vCPUs (Intel Xeon).", "r²SCAN+rVV10 points that relax a cluster, with the search for lower states (first steps chosen on PET-OMat-S v1.0.0, corrected to them), in the DFT code (99 atoms): 2,132 s on 32 vCPUs (Intel Xeon).", "RPBE points that relax a cluster, with the search for lower states (first steps chosen on PET-OMat-S v1.0.0, corrected to them), in the DFT code (99 atoms): 1,477 s on 32 vCPUs (AMD EPYC 9755).", "PBEsol single points of a cluster lifted off its slab, with the search for lower states, in the DFT code (3 atoms): 23 s on 8 vCPUs (AMD EPYC)."]}